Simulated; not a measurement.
{"formula": "Ge2SiS4", "space_group": "P2_1/c", "property": "infrared spectrum", "method": {"name": "r²SCAN+rVV10, from the harmonic vibrations at Γ and the Born charges, with the response to a field in r²SCAN", "program": "dft", "known_error": "In our tests of r²SCAN on 200 measured infrared and Raman lines of 41 crystals, half of the frequencies were within 1.6% and nine in ten within 7%, soft ones worst, but no intensity was compared with a measurement."}, "notes": ["By symmetry, the optical modes are 21Ag + 21Bg, seen in Raman spectra alone; and 20Au + 19Bu, seen in infrared spectra alone.", "Only a few kinds of bond are examined in naming a mode's motion, so it may also stretch others.", "The lines are at their harmonic, transverse frequencies. Stability away from Γ wasn't calculated. Intensities are areas, averaged over directions and for a mole of the formula as it's written. A relative one has the largest as 100, and is null where symmetry forbids the line. Brackets give the direction of the field that is absorbed. Only the main shares of the kinetic energy are given.", "The remaining notes are on the crystal's structure and ground state.", "The gap in r²SCAN+rVV10 is typically 20 to 30% too narrow, by our tests."], "structure": {"cell": {"a": 8.015, "b": 8.38, "c": 10.923, "beta": 117.37}, "sites": [["Ge", "4e", 0.0347, 0.1679, 0.2803], ["Ge", "4e", 0.4754, 0.747, 0.9026], ["Si", "4e", 0.1997, 0.7179, 0.5298], ["S", "4e", 0.0659, 0.1902, 0.6043], ["S", "4e", 0.1939, 0.6237, 0.7101], ["S", "4e", 0.2487, 0.5411, 0.4064], ["S", "4e", 0.4319, 0.6296, 0.0857]], "relaxed_in": "r²SCAN+rVV10", "starting_structure": "a guess, made by putting other elements into another crystal's structure, and relaxing or resizing it with learned potentials"}, "values": {"infrared_active_lines": 39, "strongest_line_cm-1": 511, "its_intensity_km_per_mol": 529, "total_intensity_km_per_mol": 2795, "highest_polar_longitudinal_frequency_cm-1": 578, "lines": [{"frequency_cm-1": 37, "symmetry": "Au (∥ b)", "relative_intensity": 0, "raman_active": false, "kinetic_energy": "Ge 65%, S 34%"}, {"frequency_cm-1": 41, "symmetry": "Bu (⊥ b)", "relative_intensity": 1, "raman_active": false, "kinetic_energy": "Ge 72%, S 28%"}, {"frequency_cm-1": 46, "symmetry": "Ag", "relative_intensity": null, "raman_active": true, "kinetic_energy": "Ge 63%, S 33%"}, {"frequency_cm-1": 52, "symmetry": "Ag", "relative_intensity": null, "raman_active": true, "kinetic_energy": "Ge 70%, S 27%"}, {"frequency_cm-1": 53, "symmetry": "Ag", "relative_intensity": null, "raman_active": true, "kinetic_energy": "Ge 74%, S 24%"}, {"frequency_cm-1": 54, "symmetry": "Bg", "relative_intensity": null, "raman_active": true, "kinetic_energy": "Ge 68%, S 29%"}, {"frequency_cm-1": 61, "symmetry": "Bg", "relative_intensity": null, "raman_active": true, "kinetic_energy": "Ge 80%, S 18%"}, {"frequency_cm-1": 64, "symmetry": "Au (∥ b)", "relative_intensity": 0, "raman_active": false, "kinetic_energy": "Ge 69%, S 26%"}, {"frequency_cm-1": 66, "symmetry": "Ag", "relative_intensity": null, "raman_active": true, "kinetic_energy": "Ge 46%, S 44%"}, {"frequency_cm-1": 69, "symmetry": "Bu (⊥ b)", "relative_intensity": 0, "raman_active": false, "kinetic_energy": "Ge 72%, S 27%"}, {"frequency_cm-1": 69, "symmetry": "Bg", "relative_intensity": null, "raman_active": true, "kinetic_energy": "Ge 52%, S 43%"}, {"frequency_cm-1": 71, "symmetry": "Au (∥ b)", "relative_intensity": 0, "raman_active": false, "kinetic_energy": "Ge 54%, S 39%"}, {"frequency_cm-1": 80, "symmetry": "Bg", "relative_intensity": null, "raman_active": true, "kinetic_energy": "Ge 58%, S 35%"}, {"frequency_cm-1": 85, "symmetry": "Ag", "relative_intensity": null, "raman_active": true, "kinetic_energy": "Ge 68%, S 28%"}, {"frequency_cm-1": 86, "symmetry": "Bu (⊥ b)", "relative_intensity": 6, "raman_active": false, "kinetic_energy": "Ge 55%, S 35%"}, {"frequency_cm-1": 93, "symmetry": "Bu (⊥ b)", "relative_intensity": 0, "raman_active": false, "kinetic_energy": "S 58%, Ge 31%"}, {"frequency_cm-1": 94, "symmetry": "Au (∥ b)", "relative_intensity": 0, "raman_active": false, "kinetic_energy": "Ge 63%, S 36%"}, {"frequency_cm-1": 98, "symmetry": "Au (∥ b)", "relative_intensity": 20, "raman_active": false, "kinetic_energy": "Ge 43%, S 40%, Si 17%"}, {"frequency_cm-1": 99, "symmetry": "Ag", "relative_intensity": null, "raman_active": true, "kinetic_energy": "S 66%, Si 21%", "motion": "shifts SiS₄ groups"}, {"frequency_cm-1": 112, "symmetry": "Bg", "relative_intensity": null, "raman_active": true, "kinetic_energy": "Ge 62%, S 36%"}, {"frequency_cm-1": 114, "symmetry": "Bg", "relative_intensity": null, "raman_active": true, "kinetic_energy": "Ge 62%, S 30%"}, {"frequency_cm-1": 120, "symmetry": "Ag", "relative_intensity": null, "raman_active": true, "kinetic_energy": "S 64%, Ge 36%", "motion": "turns SiS₄ groups"}, {"frequency_cm-1": 122, "symmetry": "Bu (⊥ b)", "relative_intensity": 0, "raman_active": false, "kinetic_energy": "S 81%", "motion": "turns SiS₄ groups"}, {"frequency_cm-1": 123, "symmetry": "Au (∥ b)", "relative_intensity": 4, "raman_active": false, "kinetic_energy": "Ge 61%, S 29%"}, {"frequency_cm-1": 127, "symmetry": "Ag", "relative_intensity": null, "raman_active": true, "kinetic_energy": "Ge 84%, S 15%"}, {"frequency_cm-1": 132, "symmetry": "Bg", "relative_intensity": null, "raman_active": true, "kinetic_energy": "S 63%, Ge 34%"}, {"frequency_cm-1": 135, "symmetry": "Au (∥ b)", "relative_intensity": 0, "raman_active": false, "kinetic_energy": "S 50%, Ge 48%"}, {"frequency_cm-1": 136, "symmetry": "Bg", "relative_intensity": null, "raman_active": true, "kinetic_energy": "S 48%, Ge 36%, Si 16%"}, {"frequency_cm-1": 142, "symmetry": "Bu (⊥ b)", "relative_intensity": 2, "raman_active": false, "kinetic_energy": "Ge 82%, S 17%"}, {"frequency_cm-1": 167, "symmetry": "Ag", "relative_intensity": null, "raman_active": true, "kinetic_energy": "S 74%, Ge 19%"}, {"frequency_cm-1": 169, "symmetry": "Au (∥ b)", "relative_intensity": 3, "raman_active": false, "kinetic_energy": "S 60%, Ge 29%"}, {"frequency_cm-1": 170, "symmetry": "Bg", "relative_intensity": null, "raman_active": true, "kinetic_energy": "S 63%, Ge 23%"}, {"frequency_cm-1": 174, "symmetry": "Bu (⊥ b)", "relative_intensity": 26, "raman_active": false, "kinetic_energy": "S 54%, Ge 32%"}, {"frequency_cm-1": 175, "symmetry": "Au (∥ b)", "relative_intensity": 0, "raman_active": false, "kinetic_energy": "S 88%", "motion": "bends SiS₄ groups"}, {"frequency_cm-1": 176, "symmetry": "Bg", "relative_intensity": null, "raman_active": true, "kinetic_energy": "S 78%, Si 18%", "motion": "bends SiS₄ groups"}, {"frequency_cm-1": 181, "symmetry": "Bu (⊥ b)", "relative_intensity": 23, "raman_active": false, "kinetic_energy": "S 57%, Ge 23%, Si 19%"}, {"frequency_cm-1": 192, "symmetry": "Ag", "relative_intensity": null, "raman_active": true, "kinetic_energy": "S 61%, Si 20%, Ge 19%"}, {"frequency_cm-1": 200, "symmetry": "Ag", "relative_intensity": null, "raman_active": true, "kinetic_energy": "S 77%", "motion": "stretches Ge–S"}, {"frequency_cm-1": 203, "symmetry": "Bu (⊥ b)", "relative_intensity": 28, "raman_active": false, "kinetic_energy": "S 70%, Ge 26%", "motion": "stretches Ge–S"}, {"frequency_cm-1": 214, "symmetry": "Bg", "relative_intensity": null, "raman_active": true, "kinetic_energy": "S 59%, Ge 25%, Si 16%"}, {"frequency_cm-1": 215, "symmetry": "Ag", "relative_intensity": null, "raman_active": true, "kinetic_energy": "S 77%, Ge 18%", "motion": "stretches Ge–S"}, {"frequency_cm-1": 215, "symmetry": "Au (∥ b)", "relative_intensity": 0, "raman_active": false, "kinetic_energy": "S 59%, Ge 23%, Si 18%"}, {"frequency_cm-1": 227, "symmetry": "Au (∥ b)", "relative_intensity": 0, "raman_active": false, "kinetic_energy": "S 69%, Ge 21%", "motion": "stretches Ge–S"}, {"frequency_cm-1": 228, "symmetry": "Bu (⊥ b)", "relative_intensity": 0, "raman_active": false, "kinetic_energy": "S 89%", "motion": "stretches Ge–S"}, {"frequency_cm-1": 231, "symmetry": "Bg", "relative_intensity": null, "raman_active": true, "kinetic_energy": "S 75%, Ge 19%", "motion": "stretches Ge–S"}, {"frequency_cm-1": 234, "symmetry": "Bg", "relative_intensity": null, "raman_active": true, "kinetic_energy": "S 84%", "motion": "turns SiS₄ groups"}, {"frequency_cm-1": 234, "symmetry": "Ag", "relative_intensity": null, "raman_active": true, "kinetic_energy": "S 57%, Ge 28%, Si 16%"}, {"frequency_cm-1": 239, "symmetry": "Au (∥ b)", "relative_intensity": 7, "raman_active": false, "kinetic_energy": "S 86%", "motion": "stretches Ge–S"}, {"frequency_cm-1": 241, "symmetry": "Bu (⊥ b)", "relative_intensity": 7, "raman_active": false, "kinetic_energy": "S 55%, Ge 29%, Si 16%"}, {"frequency_cm-1": 247, "symmetry": "Au (∥ b)", "relative_intensity": 16, "raman_active": false, "kinetic_energy": "S 82%, Ge 15%", "motion": "stretches Ge–S"}, {"frequency_cm-1": 263, "symmetry": "Bu (⊥ b)", "relative_intensity": 12, "raman_active": false, "kinetic_energy": "S 83%", "motion": "bends SiS₄ groups"}, {"frequency_cm-1": 264, "symmetry": "Bg", "relative_intensity": null, "raman_active": true, "kinetic_energy": "S 82%, Ge 16%", "motion": "stretches Ge–S"}, {"frequency_cm-1": 265, "symmetry": "Au (∥ b)", "relative_intensity": 0, "raman_active": false, "kinetic_energy": "S 87%", "motion": "bends SiS₄ groups"}, {"frequency_cm-1": 266, "symmetry": "Ag", "relative_intensity": null, "raman_active": true, "kinetic_energy": "S 83%", "motion": "stretches Ge–S"}, {"frequency_cm-1": 271, "symmetry": "Bu (⊥ b)", "relative_intensity": 28, "raman_active": false, "kinetic_energy": "S 88%", "motion": "bends SiS₄ groups"}, {"frequency_cm-1": 277, "symmetry": "Ag", "relative_intensity": null, "raman_active": true, "kinetic_energy": "S 86%", "motion": "bends SiS₄ groups"}, {"frequency_cm-1": 279, "symmetry": "Bg", "relative_intensity": null, "raman_active": true, "kinetic_energy": "S 88%", "motion": "bends SiS₄ groups"}, {"frequency_cm-1": 287, "symmetry": "Bu (⊥ b)", "relative_intensity": 35, "raman_active": false, "kinetic_energy": "S 78%, Ge 16%", "motion": "bends SiS₄ groups"}, {"frequency_cm-1": 297, "symmetry": "Ag", "relative_intensity": null, "raman_active": true, "kinetic_energy": "S 83%", "motion": "bends SiS₄ groups"}, {"frequency_cm-1": 300, "symmetry": "Ag", "relative_intensity": null, "raman_active": true, "kinetic_energy": "S 87%", "motion": "bends SiS₄ groups"}, {"frequency_cm-1": 304, "symmetry": "Bu (⊥ b)", "relative_intensity": 53, "raman_active": false, "kinetic_energy": "S 82%", "motion": "bends SiS₄ groups"}, {"frequency_cm-1": 312, "symmetry": "Bg", "relative_intensity": null, "raman_active": true, "kinetic_energy": "S 80%, Ge 20%", "motion": "bends SiS₄ groups"}, {"frequency_cm-1": 312, "symmetry": "Au (∥ b)", "relative_intensity": 0, "raman_active": false, "kinetic_energy": "S 79%, Ge 20%", "motion": "bends SiS₄ groups"}, {"frequency_cm-1": 319, "symmetry": "Au (∥ b)", "relative_intensity": 5, "raman_active": false, "kinetic_energy": "S 83%, Ge 16%", "motion": "bends SiS₄ groups"}, {"frequency_cm-1": 328, "symmetry": "Bg", "relative_intensity": null, "raman_active": true, "kinetic_energy": "S 79%, Ge 19%", "motion": "bends SiS₄ groups"}, {"frequency_cm-1": 390, "symmetry": "Bu (⊥ b)", "relative_intensity": 3, "raman_active": false, "kinetic_energy": "S 98%", "motion": "stretches Si–S symmetrically"}, {"frequency_cm-1": 396, "symmetry": "Ag", "relative_intensity": null, "raman_active": true, "kinetic_energy": "S 97%", "motion": "stretches Si–S symmetrically"}, {"frequency_cm-1": 399, "symmetry": "Bg", "relative_intensity": null, "raman_active": true, "kinetic_energy": "S 98%", "motion": "stretches Si–S symmetrically"}, {"frequency_cm-1": 401, "symmetry": "Au (∥ b)", "relative_intensity": 0, "raman_active": false, "kinetic_energy": "S 98%", "motion": "stretches Si–S symmetrically"}, {"frequency_cm-1": 499, "symmetry": "Ag", "relative_intensity": null, "raman_active": true, "kinetic_energy": "Si 61%, S 38%", "motion": "stretches Si–S antisymmetrically"}, {"frequency_cm-1": 499, "symmetry": "Bu (⊥ b)", "relative_intensity": 43, "raman_active": false, "kinetic_energy": "Si 61%, S 38%", "motion": "stretches Si–S antisymmetrically"}, {"frequency_cm-1": 499, "symmetry": "Au (∥ b)", "relative_intensity": 23, "raman_active": false, "kinetic_energy": "Si 59%, S 40%", "motion": "stretches Si–S antisymmetrically"}, {"frequency_cm-1": 502, "symmetry": "Bg", "relative_intensity": null, "raman_active": true, "kinetic_energy": "Si 59%, S 40%", "motion": "stretches Si–S antisymmetrically"}, {"frequency_cm-1": 511, "symmetry": "Bu (⊥ b)", "relative_intensity": 100, "raman_active": false, "kinetic_energy": "Si 58%, S 41%", "motion": "stretches Si–S antisymmetrically"}, {"frequency_cm-1": 513, "symmetry": "Ag", "relative_intensity": null, "raman_active": true, "kinetic_energy": "Si 58%, S 41%", "motion": "stretches Si–S antisymmetrically"}, {"frequency_cm-1": 525, "symmetry": "Bg", "relative_intensity": null, "raman_active": true, "kinetic_energy": "Si 63%, S 36%", "motion": "stretches Si–S antisymmetrically"}, {"frequency_cm-1": 526, "symmetry": "Au (∥ b)", "relative_intensity": 8, "raman_active": false, "kinetic_energy": "Si 65%, S 34%", "motion": "stretches Si–S antisymmetrically"}, {"frequency_cm-1": 560, "symmetry": "Bu (⊥ b)", "relative_intensity": 69, "raman_active": false, "kinetic_energy": "Si 63%, S 36%", "motion": "stretches Si–S antisymmetrically"}, {"frequency_cm-1": 566, "symmetry": "Au (∥ b)", "relative_intensity": 1, "raman_active": false, "kinetic_energy": "Si 63%, S 36%", "motion": "stretches Si–S antisymmetrically"}, {"frequency_cm-1": 569, "symmetry": "Bg", "relative_intensity": null, "raman_active": true, "kinetic_energy": "Si 63%, S 36%", "motion": "stretches Si–S antisymmetrically"}, {"frequency_cm-1": 570, "symmetry": "Ag", "relative_intensity": null, "raman_active": true, "kinetic_energy": "Si 62%, S 37%", "motion": "stretches Si–S antisymmetrically"}]}, "ground_state": {"method": "r²SCAN+rVV10", "program": "dft", "energy_above_hull_meV_per_atom": 56, "magnetic_order": "none"}, "notes_on_the_results": {"notes": ["The Born charges, as means over directions and each element's atoms, are 2.44 for Ge, 2.51 for Si and −1.85 for S. A line's dipole needn't follow from the mean Born charges, since their principal values run from 1.84 to 3.03 for Ge, from 0.87 to 4.30 for Si and from −2.90 to −0.63 for S."]}, "run_times": {"this_property": ["r²SCAN+rVV10 finite-difference Γ-point phonons with their ground state (28 atoms, 24 k-points): 5.5 min on 16 vCPUs (AMD EPYC).", "r²SCAN DFPT permittivity and Born charges with their ground state (28 atoms, 24 k-points, further k-points of its own for the field's response): 54 s on 16 vCPUs (AMD EPYC).", "Together these used 1.7 vCPU-hours."]}}